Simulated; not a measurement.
{"formula": "Ta3NbZn8", "space_group": "P3m1", "property": "Bader charges", "method": {"name": "r²SCAN, with Bader's analysis of the density", "program": "our DFT code", "known_error": "In our tests on over 100 crystals, our DFT code's and VASP's mean charges of an element differed by 0.01 e in the median, and by about 0.3 e at most, in perchlorates, where our DFT code's match a calculation with all the electrons."}, "notes": ["A Bader charge is not an oxidation state: in a salt it's usually smaller, and in an alloy it also counts how the atoms share the space.", "Our own script averages the atoms' charges, and gives any maximum of the density on a bond between two like atoms of a non-metal or metalloid to those atoms.", "Electrons between the atoms, as in an electride, count as an atom's unless the density has a maximum there.", "The values leave out spin–orbit coupling."], "structure": {"cell": {"a": 5.014, "c": 8.043}, "sites": [["Ta", "1a", 0, 0, 0], ["Ta", "1a", 0, 0, 0.3634], ["Ta", "1b", "1/3", "2/3", 0.4999], ["Nb", "1b", "1/3", "2/3", 0.8638], ["Zn", "1c", "2/3", "1/3", 0.4315], ["Zn", "1c", "2/3", "1/3", 0.9317], ["Zn", "3d", 0.4943, 0.5057, 0.1818], ["Zn", "3d", 0.8391, 0.1609, 0.6813]], "relaxed_in": "r²SCAN", "starting_structure": "a guess, made by putting other elements into another crystal's structure, and relaxing or resizing it with learned potentials"}, "values": {"mean_charges_e": {"Ta": 0.62, "Nb": 0.69, "Zn": -0.32}, "mean_basin_volumes_Å3": {"Ta": 17.2, "Nb": 16.3, "Zn": 13.4}}, "ground_state": {"method": "r²SCAN", "program": "our DFT code", "energy_above_hull_meV_per_atom": 1, "magnetic_order": "none"}, "run_times": {"this_property": ["Our DFT code, r²SCAN single point with Bader charges (12 atoms, 600 k-points): 56 s on 4 vCPUs (AMD EPYC)."]}}